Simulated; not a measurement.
{"material": "Fd-3m LaPt₂(100) on P4/nmm SnO(001)", "family": "metals on semiconductors and insulators", "design": {"substrate": "SnO", "film": "LaPt2", "fit": 1}, "method": "One abrupt interface between two stoichiometric slabs in vacuum, at 0 K, with the film strained to the substrate. Indices are on the axes of each space group's standard setting. Each crystal was relaxed beforehand in r²SCAN+rVV10 in VASP. The learned potential PET-MAD ranked its faces and endings, and with D3 chose the arrangement, and but for magnetic metals and some other magnets set the film's thinning and inner displacements and each slab's far face, which DFT holds as they are. r²SCAN+rVV10 in our DFT code (PAW, 480 eV, dipole correction) relaxed up to 6 Å on each side of the interface, and the same atoms of each slab alone, for up to three pairs of endings. The values are those of the pair with the highest work of separation less the cost of its two cuts, which is the potential's less what the bare slabs gain in DFT. Band edges are those of the unstrained bulk crystals in HSE06, plus any spin–orbit shift from r²SCAN in VASP, lined up by the atoms' potentials in each slab's middle, and followed to the interface along any field there.", "check_against_measurements": {"summary": "The barriers were compared with published measurements on 249 pairs, whatever face was measured and with a pair's two barriers related by its measured gap, and were 0.45 eV off for electrons and 0.53 for holes (root mean square), with the largest misses on wide gaps. Their differences between two substrates under one metal beat predicting none, though for electrons only narrowly without the gaps of over 5 eV, but those between two metals on one substrate didn't: they were 0.44 eV off against 0.38, though 70% of those measured at 0.2 eV or more had the right sign. The works were compared with those of 62 pairs, mostly from liquid drops on ceramics or glass and then raised by 28% (the median by which the solid metals' calculated surface energies exceed their liquids' measured surface tensions), and were 0.76 J/m² too high on average, most of all on nitrides, SiC and diamond, and their differences were worse than predicting none (1.04 against 0.54 J/m²). The dipole is unchecked. Where two metals' barriers were calculated to differ by 0.65 eV or more, the measured difference was typically a third of that, so a ranking of metals is the calculation's, and may not hold in real contacts. The 25 electron barriers that were calculated at 0.6 eV or less, with 1.5 eV or more for holes, were 0.5 eV too low on average. About a fifth of the library was added after this comparison: most of its magnets, ordered alloys and semimetals, every crystal of over 24 atoms, and those with Pr, Nd or a noble gas. Eleven electron barriers with those metals, seven of them Cr's, were then 0.77 eV off, or 0.43 without Cr on BN, which was 2.2 eV too low. Three more were stopped unfinished.", "properties": {"electron barrier": {"bar": "missed, with an error in a change of substrate of 0.63 eV, against a bar of 0.40 and 1.31 for predicting no change", "least_change_taken_as_resolved": "0.65 eV"}, "hole barrier": {"bar": "missed, with an error in a change of substrate of 0.80 eV, against a bar of 0.40 and 1.71 for predicting no change", "least_change_taken_as_resolved": "0.8 eV"}}, "failed": {"a barrier's change between two metals on one substrate": "an error of 0.44 eV, against a bar of 0.40 and 0.38 for predicting no change", "work of separation": "an error in a change of 1.04 J/m², against a bar of 0.45 and 0.54 for predicting no change"}}, "known_limit": "Against measurements of liquid metals on crystals with a gap, this method's works of separation did worse than predicting no change. They are those of ideal, clean faces, and can be many times the measured ones, above all on diamond, SiC and nitrides.", "warnings": ["Nothing tests how far the two crystals would react in time, or whether this interface could be grown. Other faces, endings or oxygen contents can give very different values."], "caution": "Some of these results are doubtful; see the notes after them.", "substrate": {"formula": "SnO", "space_group": "P4/nmm", "lattice_lengths_A": [3.797, 3.797, 4.771], "face": "(001)", "cells_in_the_ending": 1, "outer_planes_before_relaxing": "Sn, O₂ at 1.2 Å, Sn at 2.3 Å", "on_the_relaxed_bare_face": "each element's outermost atom lies at a depth of 0.0 Å for Sn and 1.2 Å for O", "hse06_gap_eV": 0.24, "r2scan_rvv10_gap_without_spin_orbit_coupling_eV": -0.01, "spin_orbit_coupling_included": true, "bare_ionisation_energy_eV": 4.38, "bare_electron_affinity_eV": 4.13}, "film": {"formula": "LaPt2", "space_group": "Fd-3m", "lattice_lengths_A": [7.801, 7.801, 7.801], "face": "(100)", "cells_in_the_ending": 1, "outer_planes_before_relaxing": "Pt₂, La at 1.0 Å, Pt₂ at 2.0 Å, La at 2.9 Å", "on_the_relaxed_bare_face": "each element's outermost atom lies at a depth of 0.0 Å for Pt and 0.2 Å for La", "note": "The lattice lengths are the unstrained crystal's, and the bare levels the strained film's.", "bare_work_function_eV": 3.93}, "fit": "1 cell of LaPt₂(100) on 2 of SnO(001), with [01-1] along [110], in 28.8 Å² and 58 atoms; the film is strained by −2.6% and −2.6% in the plane and +3.5% along its normal", "values": {"electron_barrier_eV": -0.19, "hole_barrier_eV": 0.43, "work_of_separation_J_per_m2": 1.36, "shortest_distance_across_A": 2.69, "interface_dipole_eV": -0.02}, "standard_errors": {"electron_barrier_eV": 0.2, "hole_barrier_eV": 0.2, "interface_dipole_eV": 0.2}, "definitions": {"electron_barrier_eV": "The substrate's conduction edge less the Fermi level.", "hole_barrier_eV": "The Fermi level less the substrate's valence edge.", "work_of_separation_J_per_m2": "The energy to part the interface into two relaxed slabs, with the film still strained.", "shortest_distance_across_A": "The shortest distance between an atom of the substrate and one of the film.", "interface_dipole_eV": "How far joining raises the film's levels against the substrate's, from where a common vacuum level puts them.", "standard_errors": "Rough allowances for tied endings, a field in a slab, charge in r²SCAN's bands or a semimetal's gap on the k-mesh. They aren't statistical, and leave out the method's own error."}, "search": ["the learned potential PET-MAD, with D3's dispersion, relaxed 30 placings of 3 pairs of endings, and has a work of separation of 1.55 J/m² for this one", "SnO ends, before relaxing and in one cell of its face, in Sn, O₂ at 1.2 Å, Sn at 2.3 Å", "LaPt₂ ends, before relaxing and in one cell of its face, in Pt₂, La at 1.0 Å, Pt₂ at 2.0 Å, La at 2.9 Å"], "other_endings": ["in the same DFT with LaPt₂ ending in Pt, La at 1.0 Å, Pt₂ at 2.0 Å, La at 2.9 Å (the cut goes through a plane of Pt₂, and leaves it partly filled, with Pt), which ranks 0.28 J/m² behind: electron barrier −0.34 eV, hole barrier 0.58 eV, dipole −0.39 eV and work of separation 1.14 J/m², with a bare work function of 3.41 eV for LaPt₂ and Pt–Sn nearest across (its joined cell's furthest atom, of Pt, moved 0.30 Å; less sure, for charge in r²SCAN's own bands and a negative barrier)", "in the same DFT with LaPt₂ ending in La, Pt₂ at 1.0 Å, La at 2.0 Å, Pt₂ at 2.9 Å, which ranks 0.50 J/m² behind: electron barrier −0.29 eV, hole barrier 0.53 eV, dipole −1.22 eV and work of separation 0.83 J/m², with a bare work function of 2.63 eV for LaPt₂ and Pt–Sn nearest across (its joined cell's furthest atom, of La, moved 0.33 Å; less sure, for charge in r²SCAN's own bands and a negative barrier)"], "bonding": "shortest distance across 2.69 Å (Pt–Sn, the film's atom first); contacts within 1.17 times their covalent radii and 0.7 Å of both atoms' shortest: Pt–Sn 13.9 per nm² at 2.69–2.91 Å", "structure": {"cell_A": [[3.797, 3.797, 0.0], [-3.797, 3.797, 0.0], [0.0, 0.0, 48.0]], "symbols": "Sn O O Sn Sn O O Sn Sn O O Sn Sn O O Sn Sn O O Sn Sn O O Sn Sn O O Sn Sn O O Sn Sn O O Sn Sn O O Sn La Pt Pt La Pt Pt La Pt Pt La Pt Pt La Pt Pt La Pt Pt", "substrate_atoms": 40, "positions_from_the_learned_potential_A": [[-0.0, 1.9, 6.61], [3.79, 3.8, 7.77], [1.89, 1.9, 7.78], [-1.9, 3.8, 8.93], [0.0, 1.9, 11.52], [0.0, 0.0, 12.67], [1.9, 1.9, 12.67], [-1.9, 3.8, 13.82], [0.0, 1.9, 16.29], [0.0, 0.0, 17.44], [1.9, 1.9, 17.44], [-1.9, 3.8, 18.59], [0.0, 1.9, 21.06], [0.0, 0.0, 22.21], [1.9, 1.9, 22.21], [-1.9, 3.8, 23.36], [-0.06, 1.96, 26.07], [0.01, 7.58, 27.08], [-1.89, 5.69, 27.09], [-2.0, 3.9, 28.43], [-0.0, 5.7, 6.61], [-0.01, 3.8, 7.77], [1.89, 5.7, 7.78], [1.89, 3.8, 8.93], [-0.0, 5.7, 11.52], [0.0, 3.8, 12.67], [-1.9, 1.9, 12.67], [1.9, 3.8, 13.82], [-0.0, 5.7, 16.29], [0.0, 3.8, 17.44], [-1.9, 1.9, 17.44], [1.9, 3.8, 18.59], [-0.0, 5.7, 21.06], [0.0, 3.8, 22.21], [-1.9, 1.9, 22.21], [1.9, 3.8, 23.36], [0.07, 5.62, 26.05], [0.01, 3.8, 27.37], [1.89, 5.68, 27.37], [2.0, 3.69, 28.25], [2.52, 3.16, 41.39], [-2.2, 4.08, 40.38], [-0.35, 2.24, 40.4], [0.62, 5.06, 39.39], [1.57, 2.21, 38.42], [3.45, 4.11, 38.43], [-1.28, 3.16, 37.39], [1.57, 4.11, 36.39], [-0.32, 6.0, 36.4], [0.62, 1.26, 35.36], [1.56, 6.01, 34.39], [-0.32, 4.13, 34.38], [2.5, 3.18, 33.3], [-2.24, 4.11, 32.43], [-0.34, 2.22, 32.42], [0.62, 5.07, 31.08], [1.59, 2.17, 30.43], [-0.29, 0.3, 30.43]], "relaxed_positions_A": [[-0.0, 1.9, 6.61], [3.79, 3.8, 7.77], [1.89, 1.9, 7.78], [-1.9, 3.8, 8.93], [0.0, 1.9, 11.52], [0.0, 0.0, 12.67], [1.9, 1.9, 12.67], [-1.9, 3.8, 13.82], [0.0, 1.9, 16.29], [0.0, 0.0, 17.44], [1.9, 1.9, 17.44], [-1.9, 3.8, 18.59], [0.0, 1.9, 21.06], [0.0, 0.0, 22.21], [1.9, 1.9, 22.21], [-1.9, 3.8, 23.36], [-0.03, 1.93, 25.97], [0.02, 7.57, 27.02], [-1.87, 5.67, 27.02], [-1.99, 3.88, 28.38], [-0.0, 5.7, 6.61], [-0.01, 3.8, 7.77], [1.89, 5.7, 7.78], [1.89, 3.8, 8.93], [0.0, 5.7, 11.52], [0.0, 3.8, 12.67], [-1.9, 1.9, 12.67], [1.9, 3.8, 13.82], [0.0, 5.7, 16.29], [0.0, 3.8, 17.44], [-1.9, 1.9, 17.44], [1.9, 3.8, 18.59], [0.0, 5.7, 21.06], [0.0, 3.8, 22.21], [-1.9, 1.9, 22.21], [1.9, 3.8, 23.36], [0.07, 5.62, 25.96], [0.04, 3.78, 27.21], [1.91, 5.66, 27.21], [2.0, 3.69, 28.17], [2.5, 3.18, 41.29], [-2.22, 4.1, 40.29], [-0.37, 2.26, 40.3], [0.6, 5.08, 39.3], [1.55, 2.24, 38.33], [3.43, 4.13, 38.34], [-1.3, 3.18, 37.29], [1.55, 4.13, 36.29], [-0.34, 6.03, 36.3], [0.6, 1.28, 35.29], [1.55, 6.03, 34.31], [-0.35, 4.14, 34.31], [2.48, 3.2, 33.26], [-2.27, 4.16, 32.38], [-0.38, 2.27, 32.31], [0.61, 5.07, 31.04], [1.57, 2.19, 30.36], [-0.3, 0.32, 30.36]], "largest_force_eV_per_A": 0.068}, "notes_on_the_results": {"warnings": ["r²SCAN all but closes SnO's gap, so its edges are less sure.", "The Fermi level has reached r²SCAN's own conduction band, whose carriers hold it back, so the barriers are less sure. The edges are read just behind the relaxed atoms.", "A negative barrier's size isn't reliable, since the edges were corrected after the charge had settled, and the k-mesh misses the band's extremum. It means that there is little or no barrier, and that the other is about the gap."]}, "run_times": ["structure search with the learned potential PET-MAD and D3 (58 atoms): 114 s on 16 vCPUs (AMD EPYC).", "r²SCAN+rVV10 potentials and edges of a bulk crystal in our DFT code (4 atoms): 7 s on 16 vCPUs (Intel Xeon).", "HSE06 band edges of a bulk crystal in our DFT code (4 atoms): 8 s on 16 vCPUs (AMD EPYC).", "r²SCAN+rVV10 relaxation of a slab in our DFT code, 7 runs (18 to 58 atoms): 47 to 311 s each on 16 vCPUs (Intel Xeon).", "r²SCAN+rVV10 single point of a slab in our DFT code, 7 runs (18 to 58 atoms): 20 to 151 s each on 16 vCPUs (AMD EPYC, Intel Xeon)."]}